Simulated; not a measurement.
{"material": "R-3m Bi(01-12) on P4₂/mnm ZnF₂(100)", "family": "metals on semiconductors and insulators", "design": {"substrate": "ZnF2", "film": "Bi", "fit": 1}, "method": "One abrupt interface between two stoichiometric slabs in vacuum, at 0 K, with the film strained to the substrate. Indices are on the axes of each space group's standard setting. Each crystal was relaxed beforehand in r²SCAN+rVV10 in VASP. The learned potential PET-MAD ranked its faces and endings, and with D3 chose the arrangement, and but for magnetic metals and some other magnets set the film's thinning and inner displacements and each slab's far face, which DFT holds as they are. r²SCAN+rVV10 in our DFT code (PAW, 480 eV, dipole correction) relaxed up to 6 Å on each side of the interface, and the same atoms of each slab alone, for up to three pairs of endings. The values are those of the pair with the highest work of separation less the cost of its two cuts, which is the potential's less what the bare slabs gain in DFT. Band edges are those of the unstrained bulk crystals in HSE06, plus any spin–orbit shift from r²SCAN in VASP, lined up by the atoms' potentials in each slab's middle, and followed to the interface along any field there.", "check_against_measurements": {"summary": "The barriers were compared with published measurements on 249 pairs, whatever face was measured and with a pair's two barriers related by its measured gap, and were 0.45 eV off for electrons and 0.53 for holes (root mean square), with the largest misses on wide gaps. Their differences between two substrates under one metal beat predicting none, though for electrons only narrowly without the gaps of over 5 eV, but those between two metals on one substrate didn't: they were 0.44 eV off against 0.38, though 70% of those measured at 0.2 eV or more had the right sign. The works were compared with those of 62 pairs, mostly from liquid drops on ceramics or glass and then raised by 28% (the median by which the solid metals' calculated surface energies exceed their liquids' measured surface tensions), and were 0.76 J/m² too high on average, most of all on nitrides, SiC and diamond, and their differences were worse than predicting none (1.04 against 0.54 J/m²). The dipole is unchecked. Where two metals' barriers were calculated to differ by 0.65 eV or more, the measured difference was typically a third of that, so a ranking of metals is the calculation's, and may not hold in real contacts. The 25 electron barriers that were calculated at 0.6 eV or less, with 1.5 eV or more for holes, were 0.5 eV too low on average. About a fifth of the library was added after this comparison: most of its magnets, ordered alloys and semimetals, every crystal of over 24 atoms, and those with Pr, Nd or a noble gas. Eleven electron barriers with those metals, seven of them Cr's, were then 0.77 eV off, or 0.43 without Cr on BN, which was 2.2 eV too low. Three more were stopped unfinished.", "properties": {"electron barrier": {"bar": "missed, with an error in a change of substrate of 0.63 eV, against a bar of 0.40 and 1.31 for predicting no change", "least_change_taken_as_resolved": "0.65 eV"}, "hole barrier": {"bar": "missed, with an error in a change of substrate of 0.80 eV, against a bar of 0.40 and 1.71 for predicting no change", "least_change_taken_as_resolved": "0.8 eV"}}, "failed": {"a barrier's change between two metals on one substrate": "an error of 0.44 eV, against a bar of 0.40 and 0.38 for predicting no change", "work of separation": "an error in a change of 1.04 J/m², against a bar of 0.45 and 0.54 for predicting no change"}}, "known_limit": "Against measurements of liquid metals on crystals with a gap, this method's works of separation did worse than predicting no change. They are those of ideal, clean faces, and can be many times the measured ones, above all on diamond, SiC and nitrides.", "warnings": ["So thin a slab of Bi(01-12) tends to pair its four planes into two bilayers, and then lacks the bulk's interior.", "Nothing tests how far the two crystals would react in time, or whether this interface could be grown. Other faces, endings or oxygen contents can give very different values."], "caution": "Some of these results are doubtful; see the notes after them.", "substrate": {"formula": "ZnF2", "space_group": "P4_2/mnm", "lattice_lengths_A": [4.683, 4.683, 3.132], "face": "(100)", "cells_in_the_ending": 1, "outer_planes_before_relaxing": "F, Zn at 0.9 Å, F at 1.8 Å, F at 2.3 Å", "on_the_relaxed_bare_face": "each element's outermost atom lies at a depth of 0.0 Å for F and 1.0 Å for Zn", "hse06_gap_eV": 6.15, "r2scan_rvv10_gap_without_spin_orbit_coupling_eV": 4.2, "spin_orbit_coupling_included": true, "bare_ionisation_energy_eV": 10.45, "bare_electron_affinity_eV": 4.3}, "film": {"formula": "Bi", "space_group": "R-3m", "lattice_lengths_A": [4.524, 4.524, 12.052], "face": "(01-12)", "cells_in_the_ending": 1, "outer_planes_before_relaxing": "Bi₂, Bi₂ at 3.4 Å", "note": "The lattice lengths are the unstrained crystal's, and the bare levels the strained film's.", "bare_work_function_eV": 4.15}, "fit": "2 cells of Bi(01-12) on 3 of ZnF₂(100), with [2-1-10] along [010], in 44.0 Å² and 88 atoms; the film is strained by +3.5% and −1.9% in the plane and +0.1% along its normal", "values": {"electron_barrier_eV": 0.53, "hole_barrier_eV": 5.63, "work_of_separation_J_per_m2": 0.31, "shortest_distance_across_A": 2.99, "interface_dipole_eV": -0.68}, "standard_errors": {"electron_barrier_eV": 0.2, "hole_barrier_eV": 0.2, "interface_dipole_eV": 0.2}, "definitions": {"electron_barrier_eV": "The substrate's conduction edge less the Fermi level.", "hole_barrier_eV": "The Fermi level less the substrate's valence edge.", "work_of_separation_J_per_m2": "The energy to part the interface into two relaxed slabs, with the film still strained.", "shortest_distance_across_A": "The shortest distance between an atom of the substrate and one of the film.", "interface_dipole_eV": "How far joining raises the film's levels against the substrate's, from where a common vacuum level puts them.", "standard_errors": "Rough allowances for tied endings, a field in a slab, charge in r²SCAN's bands or a semimetal's gap on the k-mesh. They aren't statistical, and leave out the method's own error."}, "search": ["the learned potential PET-MAD, with D3's dispersion, relaxed 32 placings, and has a work of separation of 0.48 J/m² for this one", "ZnF₂ ends, before relaxing and in one cell of its face, in F, Zn at 0.9 Å, F at 1.8 Å, F at 2.3 Å", "Bi ends, before relaxing and in one cell of its face, in Bi₂, Bi₂ at 3.4 Å"], "other_endings": [], "bonding": "shortest distance across 2.99 Å (Bi–F, the film's atom first); contacts within 1.17 times their covalent radii and 0.7 Å of both atoms' shortest: none", "structure": {"cell_A": [[0.0, 4.683, 0.0], [-9.396, 0.0, 0.0], [0.0, 0.0, 44.8]], "symbols": "F Zn F F Zn F F Zn F F Zn F F Zn F F Zn F F Zn F F Zn F F Zn F F Zn F F Zn F F Zn F F Zn F F Zn F F Zn F F Zn F F Zn F F Zn F F Zn F F Zn F F Zn F F Zn F F Zn F F Zn F Bi Bi Bi Bi Bi Bi Bi Bi Bi Bi Bi Bi Bi Bi Bi Bi", "substrate_atoms": 72, "positions_from_the_learned_potential_A": [[-6.27, 1.72, 6.99], [-4.7, 2.31, 7.96], [-6.27, 3.37, 8.84], [-4.7, 0.97, 9.45], [-6.26, 0.01, 10.34], [-4.7, 3.75, 11.24], [-6.26, 1.41, 11.77], [-4.7, 2.34, 12.68], [-6.26, 3.26, 13.6], [-4.7, 0.92, 14.1], [-6.26, 0.0, 15.02], [-4.7, 3.76, 15.95], [-6.26, 1.42, 16.44], [-4.7, 2.34, 17.36], [-6.26, 3.26, 18.29], [-4.7, 0.92, 18.78], [-6.26, 0.0, 19.71], [-4.7, 3.77, 20.67], [-6.27, 1.39, 21.19], [-4.7, 2.34, 22.03], [-6.27, 3.26, 23.01], [-4.7, 1.02, 23.56], [-6.26, 4.66, 24.39], [-4.7, 4.13, 25.48], [-3.14, 1.72, 6.99], [-1.57, 2.31, 7.96], [-3.13, 3.37, 8.84], [-1.56, 0.97, 9.45], [-3.13, 0.01, 10.34], [-1.56, 3.75, 11.24], [-3.13, 1.41, 11.77], [-1.57, 2.34, 12.68], [-3.13, 3.26, 13.6], [-1.57, 0.92, 14.1], [-3.13, 0.0, 15.02], [-1.57, 3.76, 15.95], [-3.13, 1.42, 16.44], [-1.57, 2.34, 17.36], [-3.13, 3.26, 18.29], [-1.57, 0.92, 18.78], [-3.13, 0.0, 19.71], [-1.57, 3.78, 20.67], [-3.13, 1.39, 21.19], [-1.57, 2.34, 22.03], [-3.14, 3.27, 23.01], [-1.57, 1.02, 23.57], [-3.14, 4.67, 24.38], [-1.57, 4.08, 25.45], [-0.0, 1.72, 6.99], [-7.83, 2.31, 7.96], [-0.0, 3.37, 8.84], [-7.83, 0.97, 9.45], [-9.39, 0.01, 10.34], [-7.83, 3.75, 11.24], [-0.0, 1.41, 11.77], [-7.83, 2.34, 12.68], [0.0, 3.26, 13.6], [-7.83, 0.92, 14.1], [0.0, 0.0, 15.02], [-7.83, 3.76, 15.95], [0.0, 1.42, 16.44], [-7.83, 2.34, 17.36], [0.0, 3.26, 18.29], [-7.83, 0.92, 18.78], [0.0, 0.0, 19.71], [-7.83, 3.78, 20.67], [-0.0, 1.39, 21.19], [-7.83, 2.34, 22.03], [-0.0, 3.27, 23.01], [-7.83, 1.02, 23.57], [-0.0, 4.66, 24.39], [-7.83, 4.1, 25.47], [-6.66, 4.07, 37.81], [-9.38, 1.72, 37.78], [-9.09, 1.73, 34.74], [-7.08, 4.07, 34.75], [-6.31, 4.07, 31.26], [-9.02, 1.73, 31.18], [-8.69, 1.75, 28.16], [-6.7, 4.08, 28.26], [-1.96, 4.07, 37.81], [-4.68, 1.72, 37.78], [-4.39, 1.73, 34.74], [-2.38, 4.07, 34.75], [-1.64, 4.07, 31.3], [-4.31, 1.73, 31.14], [-3.97, 1.75, 28.11], [-1.98, 4.08, 28.27]], "relaxed_positions_A": [[-6.27, 1.72, 6.99], [-4.7, 2.31, 7.96], [-6.27, 3.37, 8.84], [-4.7, 0.97, 9.45], [-6.26, 0.01, 10.34], [-4.7, 3.75, 11.24], [-6.26, 1.41, 11.77], [-4.7, 2.34, 12.68], [-6.26, 3.26, 13.6], [-4.7, 0.92, 14.1], [-6.26, 0.0, 15.02], [-4.7, 3.76, 15.95], [-6.26, 1.42, 16.44], [-4.7, 2.34, 17.36], [-6.26, 3.26, 18.29], [-4.7, 0.92, 18.78], [-6.26, 0.0, 19.71], [-4.7, 3.74, 20.6], [-6.27, 1.39, 21.16], [-4.7, 2.35, 22.05], [-6.26, 3.34, 22.9], [-4.7, 1.07, 23.59], [-6.26, 4.65, 24.4], [-4.71, 4.0, 25.37], [-3.14, 1.72, 6.99], [-1.57, 2.31, 7.96], [-3.13, 3.37, 8.84], [-1.56, 0.97, 9.45], [-3.13, 0.01, 10.34], [-1.56, 3.75, 11.24], [-3.13, 1.41, 11.77], [-1.57, 2.34, 12.68], [-3.13, 3.26, 13.6], [-1.57, 0.92, 14.1], [-3.13, 0.0, 15.02], [-1.57, 3.76, 15.95], [-3.13, 1.42, 16.44], [-1.57, 2.34, 17.36], [-3.13, 3.26, 18.29], [-1.57, 0.92, 18.78], [-3.13, 0.0, 19.71], [-1.57, 3.74, 20.61], [-3.13, 1.39, 21.16], [-1.57, 2.36, 22.06], [-3.14, 3.35, 22.92], [-1.57, 1.07, 23.6], [-3.14, 4.66, 24.42], [-1.57, 3.98, 25.34], [-0.0, 1.72, 6.99], [-7.83, 2.31, 7.96], [-0.0, 3.37, 8.84], [-7.83, 0.97, 9.45], [-9.39, 0.01, 10.34], [-7.83, 3.75, 11.24], [-0.0, 1.41, 11.77], [-7.83, 2.34, 12.68], [0.0, 3.26, 13.6], [-7.83, 0.92, 14.1], [0.0, 0.0, 15.02], [-7.83, 3.76, 15.95], [0.0, 1.42, 16.44], [-7.83, 2.34, 17.36], [0.0, 3.26, 18.29], [-7.83, 0.92, 18.78], [0.0, 0.0, 19.71], [-7.83, 3.74, 20.6], [-0.0, 1.39, 21.16], [-7.83, 2.35, 22.05], [-0.0, 3.35, 22.91], [-7.83, 1.08, 23.6], [-0.0, 4.67, 24.41], [-7.83, 3.97, 25.34], [-6.44, 4.07, 37.67], [-9.16, 1.73, 37.64], [-8.87, 1.73, 34.6], [-6.86, 4.07, 34.61], [-6.34, 4.05, 31.3], [-9.05, 1.71, 31.04], [-8.7, 1.71, 27.97], [-6.73, 4.06, 28.28], [-1.74, 4.07, 37.67], [-4.46, 1.73, 37.64], [-4.17, 1.73, 34.6], [-2.16, 4.07, 34.61], [-1.66, 4.05, 31.33], [-4.34, 1.71, 31.02], [-3.99, 1.72, 27.94], [-2.01, 4.06, 28.3]], "largest_force_eV_per_A": 0.045}, "notes_on_the_results": {"warnings": ["The Fermi level has reached r²SCAN's own conduction band, whose carriers hold it back, so the barriers are less sure. The edges are read just behind the relaxed atoms.", "Bi has few states at its Fermi level, which its faces, strain or doping can therefore move, and it's calculated without spin–orbit coupling."]}, "run_times": ["structure search with the learned potential PET-MAD and D3 (88 atoms): 246 s on 16 vCPUs (AMD EPYC).", "r²SCAN+rVV10 potentials and edges of a bulk crystal in our DFT code (6 atoms): 5 s on 16 vCPUs (AMD EPYC).", "HSE06 band edges of a bulk crystal in our DFT code (6 atoms): 7 s on 16 vCPUs (AMD EPYC).", "r²SCAN+rVV10 relaxation of a slab in our DFT code, 3 runs (16 to 88 atoms): 28 to 118 s each on 16 vCPUs (AMD EPYC).", "r²SCAN+rVV10 single point of a slab in our DFT code (88 atoms): 159 s on 60 vCPUs (AMD EPYC).", "r²SCAN+rVV10 single point of a slab in our DFT code, 2 runs (16 to 72 atoms): 27 to 163 s each on 16 vCPUs (AMD EPYC)."]}